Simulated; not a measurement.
{"formula": "Ag3In2(AsO4)3", "space_group": "C2/c", "property": "orbital make-up of the electronic states", "method": {"name": "r²SCAN, with Löwdin's projections of the states", "program": "our DFT code", "known_error": "In our tests on 61 crystals, our DFT code and VASP agreed within 0.05 eV on a centre and 1 point on a share nine times in ten, but another choice of orbitals often changes a share by 10 to 60% of itself, and typically moves a centre by 0.1 eV, or by 0.3 for an early metal's d and 0.7 for a metal's p."}, "notes": ["Our DFT code projects the states on free atoms' orbitals, made orthogonal by Löwdin's method, and our own script averages over energy, so counts and shares are approximate.", "A shell's centre is the mean energy of the middle 80% of its filled states, over all its element's atoms, and its marks are the means around their 10% and 90% points. Its count includes its share of the bonds, so a formally empty shell has one too.", "What a shell has below the lowest energy that is counted, as in the 2s bands of N, O and F, is left out, so its count can be short.", "Energies are from the valence-band top, and states are counted down to −12 eV, or −17 for In 5s and As 4s. A shell may have gaps between its marks, so its centre is a mean and needn't be a level. Weight in a distant band can pull a mark far out, and the centre too.", "The shares of the highest filled and the lowest empty state are means over any states that are degenerate with them. Those within 0.3 eV can differ, since a flatter band nearby can outweigh that state.", "These states are calculated without spin–orbit coupling, which would split In 5p.", "The remaining notes are on the crystal's structure and ground state.", "r²SCAN puts Cu's and Ag's filled d levels too high, so such a compound's gap is typically 0.8 to 1.5 eV too narrow, and can close."], "caution": "Some of these results are doubtful; see the notes after them.", "values": {"filled_shells": {"Ag 4d": {"electrons_per_atom": 9.9, "centre_eV": -1.63, "lower_mark_eV": -3.4, "upper_mark_eV": -0.5}, "In 5s": {"electrons_per_atom": 0.5, "centre_eV": -7.11, "lower_mark_eV": -10.0, "upper_mark_eV": -4.4}, "In 5p": {"electrons_per_atom": 0.7, "centre_eV": -5.46, "lower_mark_eV": -8.7, "upper_mark_eV": -3.3}, "As 4s": {"electrons_per_atom": 0.6, "centre_eV": -9.91, "lower_mark_eV": -11.1, "upper_mark_eV": -8.2}, "As 4p": {"electrons_per_atom": 1.2, "centre_eV": -6.17, "lower_mark_eV": -7.3, "upper_mark_eV": -3.8}, "O 2p": {"electrons_per_atom": 5.0, "centre_eV": -4.04, "lower_mark_eV": -7.3, "upper_mark_eV": -1.9}}, "shares_within_0.3_eV_of_the_valence_band_top_percent": {"Ag 4d": 65, "O 2p": 31, "As 4p": 1, "the rest": 3}, "shares_within_0.3_eV_of_the_conduction_band_bottom_percent": {"In 5s": 21, "As 4s": 11, "O 2p": 10, "Ag 4d": 2, "In 5p": 1, "the rest": 56}, "shares_of_the_highest_filled_state_percent": {"Ag 4d": 63, "O 2p": 33, "As 4p": 1, "the rest": 2}, "shares_of_the_lowest_empty_state_percent": {"In 5s": 21, "As 4s": 11, "O 2p": 7, "Ag 4d": 2, "the rest": 58}}, "structure": {"cell": {"a": 12.744, "b": 13.295, "c": 6.879, "beta": 113.31}, "sites": [["Ag", "4a", 0, 0, 0], ["Ag", "4e", 0, 0.2197, 0.25], ["Ag", "4e", 0, 0.481, 0.25], ["In", "8f", 0.2219, 0.3437, 0.1425], ["As", "4e", 0, 0.7748, 0.25], ["As", "8f", 0.2398, 0.397, 0.6342], ["O", "8f", 0.0483, 0.2997, 0.9674], ["O", "8f", 0.0986, 0.1457, 0.727], ["O", "8f", 0.1262, 0.0743, 0.3237], ["O", "8f", 0.1605, 0.4969, 0.1187], ["O", "8f", 0.1712, 0.335, 0.4029], ["O", "8f", 0.2343, 0.3224, 0.833]], "relaxed_in": "r²SCAN", "starting_structure": "a guess, made by putting other elements into another crystal's structure, and relaxing or resizing it with learned potentials"}, "ground_state": {"method": "r²SCAN", "program": "our DFT code", "energy_above_hull_meV_per_atom": 0, "magnetic_order": "none"}, "notes_on_the_results": {"notes": ["The rest of the states lies in shells that aren't named, such as most elements' outer s, or in no orbital, as between the atoms. At the conduction-band bottom it is so large that the named shells are a poor description. Most metals' empty p shells aren't projected on, so their neighbours' counts and shares take in part of that weight."]}, "run_times": {"this_property": ["Our DFT code, r²SCAN single point with density of states (40 atoms, 80 k-points, 441-point k-mesh for the density of states): 1.7 min on 16 vCPUs (AMD EPYC)."]}}